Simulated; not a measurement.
{"series": "Adsorption of HF on the H-ended close-packed faces of group IV, beyond DFT", "what_changes": "the crystal", "about": "These values are gathered from the members' own records, and the series may have further members that aren't given here. A pair of members is compared in the methods that have both. The methods disagree on it if two put it in opposite orders, each by more than any stated margin, and it's otherwise too close to tell if one is within that margin. Signs are counted likewise. A percentage is null where the mean size is within the margin. Agreement between methods doesn't show that they're right.", "quantities": [{"quantity": "adsorption energy, in eV", "methods_and_checks": ["Plane-wave PAW DFT, with one adsorbate in a periodic slab's cell. A learned potential proposed the poses, r²SCAN+rVV10 relaxed the best, and the other functionals took its lowest structure, which they relaxed again on metals and left as it was elsewhere, so another form may be lower in them. Each value is for the lowest structure found in which the adsorbate stays whole, counted from the clean slab and the free adsorbate, and is negative for binding. A member that reacted in every start, or in effect in its lowest structure, is missing. Reactions weren't searched for and no barrier was calculated, so a member with no remark on a lower product may be only metastable too. Members can also differ in their cell, as each one's coverage shows, and unlike surfaces in their slab's thickness and in how fully they're ended. The methods beyond DFT are single points on r²SCAN+rVV10's structures. The RPA takes the whole slab and PBEsol's orbitals, and rSE adds renormalised single excitations. A CCSD(T)-corrected value is RPA+rSE's on the slab, or failing that r²SCAN+rVV10's, plus CCSD(T)'s difference from it on a capped cluster."], "members": [{"member": "diamond(111), with one H on each top C atom", "note": "1.1 per nm²; no bond to the surface; in r²SCAN+rVV10 its class is unchecked against measurements; in CCSD(T) its class is unchecked against measurements", "CCSD(T)-corrected": -0.07, "RPA+rSE": -0.1, "RPA": -0.03, "r²SCAN+rVV10": -0.13, "rev-vdW-DF2": -0.1, "RPBE-D3": -0.13, "HSE06-D3": -0.11, "ωB97M-V": -0.11}, {"member": "4H-SiC(000-1), with one H on each top C atom", "note": "1.0 per nm²; no bond to the surface; in r²SCAN+rVV10 its class is unchecked against measurements; in CCSD(T) its class is unchecked against measurements", "CCSD(T)-corrected": -0.13, "RPA+rSE": -0.17, "RPA": -0.09, "r²SCAN+rVV10": -0.2, "rev-vdW-DF2": -0.15, "RPBE-D3": -0.19, "HSE06-D3": -0.18, "ωB97M-V": -0.17}, {"member": "4H-SiC(0001), with one H on each top Si atom", "note": "1.0 per nm²; no bond to the surface; in r²SCAN+rVV10 its class is unchecked against measurements; in CCSD(T) its class is unchecked against measurements", "CCSD(T)-corrected": -0.07, "RPA+rSE": -0.09, "RPA": -0.03, "r²SCAN+rVV10": -0.11, "rev-vdW-DF2": -0.1, "RPBE-D3": -0.11, "HSE06-D3": -0.12, "ωB97M-V": -0.09}, {"member": "Si(111), with one H on each top Si atom", "note": "0.9 per nm²; no bond to the surface; in r²SCAN+rVV10 its class is unchecked against measurements; in CCSD(T) its class is unchecked against measurements", "CCSD(T)-corrected": -0.08, "RPA+rSE": -0.12, "RPA": -0.04, "r²SCAN+rVV10": -0.14, "rev-vdW-DF2": -0.13, "RPBE-D3": -0.11, "HSE06-D3": -0.13, "ωB97M-V": -0.11}], "agreement": {"margin": 0.05, "all methods": {"on_each_member's_sign": {"agree": 1, "disagree": 0, "too_close_to_tell": 3}, "on_each_pair's_order": {"agree": 0, "disagree": 0, "too_close_to_tell": 6}}, "RPA+rSE against CCSD(T)-corrected": {"on_each_member's_sign": {"agree": 4, "disagree": 0}, "on_each_pair's_order": {"agree": 2, "disagree": 0, "too_close_to_tell": 4}, "mean_difference": -0.0325, "mean_absolute_difference_as_percent_of_the_mean_size": 37.1, "mean_absolute_difference_in_changes_between_members_as_percent_of_their_mean_size": null}, "RPA against CCSD(T)-corrected": {"on_each_member's_sign": {"agree": 1, "disagree": 0, "too_close_to_tell": 3}, "on_each_pair's_order": {"agree": 2, "disagree": 0, "too_close_to_tell": 4}, "mean_difference": 0.04, "mean_absolute_difference_as_percent_of_the_mean_size": 45.7, "mean_absolute_difference_in_changes_between_members_as_percent_of_their_mean_size": null}, "r²SCAN+rVV10 against CCSD(T)-corrected": {"on_each_member's_sign": {"agree": 4, "disagree": 0}, "on_each_pair's_order": {"agree": 2, "disagree": 0, "too_close_to_tell": 4}, "mean_difference": -0.0575, "mean_absolute_difference_as_percent_of_the_mean_size": 65.7, "mean_absolute_difference_in_changes_between_members_as_percent_of_their_mean_size": null}, "rev-vdW-DF2 against CCSD(T)-corrected": {"on_each_member's_sign": {"agree": 4, "disagree": 0}, "on_each_pair's_order": {"agree": 0, "disagree": 0, "too_close_to_tell": 6}, "mean_difference": -0.0325, "mean_absolute_difference_as_percent_of_the_mean_size": 37.1, "mean_absolute_difference_in_changes_between_members_as_percent_of_their_mean_size": null}, "RPBE-D3 against CCSD(T)-corrected": {"on_each_member's_sign": {"agree": 4, "disagree": 0}, "on_each_pair's_order": {"agree": 2, "disagree": 0, "too_close_to_tell": 4}, "mean_difference": -0.0475, "mean_absolute_difference_as_percent_of_the_mean_size": 54.3, "mean_absolute_difference_in_changes_between_members_as_percent_of_their_mean_size": null}, "HSE06-D3 against CCSD(T)-corrected": {"on_each_member's_sign": {"agree": 4, "disagree": 0}, "on_each_pair's_order": {"agree": 2, "disagree": 0, "too_close_to_tell": 4}, "mean_difference": -0.0475, "mean_absolute_difference_as_percent_of_the_mean_size": 54.3, "mean_absolute_difference_in_changes_between_members_as_percent_of_their_mean_size": null}, "ωB97M-V against CCSD(T)-corrected": {"on_each_member's_sign": {"agree": 4, "disagree": 0}, "on_each_pair's_order": {"agree": 2, "disagree": 0, "too_close_to_tell": 4}, "mean_difference": -0.0325, "mean_absolute_difference_as_percent_of_the_mean_size": 37.1, "mean_absolute_difference_in_changes_between_members_as_percent_of_their_mean_size": null}}}]}